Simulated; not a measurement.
{"series": "The (100) films of Mo (bcc), with H on the upper face", "what_changes": "the thickness", "about": "These values are gathered from the members' own records, and the series may have further members that aren't given here. A pair of members is compared in the methods that have both. The methods disagree on it if two put it in opposite orders, each by more than any stated margin, and it's otherwise too close to tell if one is within that margin. Signs are counted likewise. A percentage is null where the mean size is within the margin. Agreement between methods doesn't show that they're right.", "quantities": [{"quantity": "the ballistic conductance per area along [001], in 1/(fΩ m²)", "methods_and_checks": ["Plane-wave DFT in VASP, for perfect, free-standing cuts through the crystal, relaxed in r²SCAN, and scaled to each other method's lattice. The cover has one atom in each repeat of the bare film, or 10.1 per nm². It's perfectly ordered, so it changes the bands but scatters nothing. Its atoms lie 3.2 Å apart, in rows that are 3.2 Å apart and run at 0° to [001] and 45° to [011]. Sizes are nominal. The ballistic conductance counts the open channels at 300 K, and isn't a resistivity. It hasn't been checked against measurements."], "members": [{"member": "0.63 nm, of Mo4H", "note": "In r²SCAN two starts ended in different states of the spins. Of the bare film. It has moments in r²SCAN, unlike the bulk in these runs. r²SCAN tends to overestimate a metal's moments, so they may be too large or spurious. Of the bare film. The methods differ by over half on the largest moment, which is part of their spread.", "r²SCAN": 1.08, "PBEsol": 1.13, "RPBE": 1.09}, {"member": "1.10 nm, of Mo7H", "note": "Of the bare film. It has moments in r²SCAN, unlike the bulk in these runs. r²SCAN tends to overestimate a metal's moments, so they may be too large or spurious. Of the bare film. The methods differ by over half on the largest moment, which is part of their spread.", "r²SCAN": 0.875, "PBEsol": 0.965, "RPBE": 0.895}], "agreement": {"margin": 0.04, "all methods": {"on_each_member's_sign": {"agree": 2, "disagree": 0}, "on_each_pair's_order": {"agree": 1, "disagree": 0}}, "PBEsol against r²SCAN": {"on_each_member's_sign": {"agree": 2, "disagree": 0}, "on_each_pair's_order": {"agree": 1, "disagree": 0}, "mean_difference": 0.07, "mean_absolute_difference_as_percent_of_the_mean_size": 7.2, "mean_absolute_difference_in_changes_between_members_as_percent_of_their_mean_size": 19.5}, "RPBE against r²SCAN": {"on_each_member's_sign": {"agree": 2, "disagree": 0}, "on_each_pair's_order": {"agree": 1, "disagree": 0}, "mean_difference": 0.015, "mean_absolute_difference_as_percent_of_the_mean_size": 1.5, "mean_absolute_difference_in_changes_between_members_as_percent_of_their_mean_size": 4.9}}}, {"quantity": "the ballistic conductance per area along [011], in 1/(fΩ m²)", "methods_and_checks": ["Plane-wave DFT in VASP, for perfect, free-standing cuts through the crystal, relaxed in r²SCAN, and scaled to each other method's lattice. The cover has one atom in each repeat of the bare film, or 10.1 per nm². It's perfectly ordered, so it changes the bands but scatters nothing. Its atoms lie 3.2 Å apart, in rows that are 3.2 Å apart and run at 0° to [001] and 45° to [011]. Sizes are nominal. The ballistic conductance counts the open channels at 300 K, and isn't a resistivity. It hasn't been checked against measurements."], "members": [{"member": "0.63 nm, of Mo4H", "note": "In r²SCAN two starts ended in different states of the spins. Of the bare film. It has moments in r²SCAN, unlike the bulk in these runs. r²SCAN tends to overestimate a metal's moments, so they may be too large or spurious. Of the bare film. The methods differ by over half on the largest moment, which is part of their spread.", "r²SCAN": 1.03, "PBEsol": 1.07, "RPBE": 1.03}, {"member": "1.10 nm, of Mo7H", "note": "Of the bare film. It has moments in r²SCAN, unlike the bulk in these runs. r²SCAN tends to overestimate a metal's moments, so they may be too large or spurious. Of the bare film. The methods differ by over half on the largest moment, which is part of their spread.", "r²SCAN": 0.827, "PBEsol": 0.926, "RPBE": 0.853}], "agreement": {"margin": 0.03, "all methods": {"on_each_member's_sign": {"agree": 2, "disagree": 0}, "on_each_pair's_order": {"agree": 1, "disagree": 0}}, "PBEsol against r²SCAN": {"on_each_member's_sign": {"agree": 2, "disagree": 0}, "on_each_pair's_order": {"agree": 1, "disagree": 0}, "mean_difference": 0.0695, "mean_absolute_difference_as_percent_of_the_mean_size": 7.5, "mean_absolute_difference_in_changes_between_members_as_percent_of_their_mean_size": 29.1}, "RPBE against r²SCAN": {"on_each_member's_sign": {"agree": 2, "disagree": 0}, "on_each_pair's_order": {"agree": 1, "disagree": 0}, "mean_difference": 0.013, "mean_absolute_difference_as_percent_of_the_mean_size": 1.4, "mean_absolute_difference_in_changes_between_members_as_percent_of_their_mean_size": 12.8}}}, {"quantity": "the adsorption energy over half a molecule, in eV", "methods_and_checks": ["Plane-wave DFT in VASP, for perfect, free-standing cuts through the crystal, relaxed in r²SCAN, and scaled to each other method's lattice. The cover has one atom in each repeat of the bare film, or 10.1 per nm². It's perfectly ordered, so it changes the bands but scatters nothing. Its atoms lie 3.2 Å apart, in rows that are 3.2 Å apart and run at 0° to [001] and 45° to [011]. Sizes are nominal. The ballistic conductance counts the open channels at 300 K, and isn't a resistivity. It hasn't been checked against measurements."], "members": [{"member": "0.63 nm, of Mo4H", "note": "In r²SCAN two starts ended in different states of the spins. Of the bare film. It has moments in r²SCAN, unlike the bulk in these runs. r²SCAN tends to overestimate a metal's moments, so they may be too large or spurious. Of the bare film. The methods differ by over half on the largest moment, which is part of their spread.", "r²SCAN": -0.66, "PBEsol": -0.73, "RPBE": -0.48}, {"member": "1.10 nm, of Mo7H", "note": "Of the bare film. It has moments in r²SCAN, unlike the bulk in these runs. r²SCAN tends to overestimate a metal's moments, so they may be too large or spurious. Of the bare film. The methods differ by over half on the largest moment, which is part of their spread.", "r²SCAN": -0.72, "PBEsol": -0.78, "RPBE": -0.52}], "agreement": {"margin": 0.03, "all methods": {"on_each_member's_sign": {"agree": 2, "disagree": 0}, "on_each_pair's_order": {"agree": 1, "disagree": 0}}, "PBEsol against r²SCAN": {"on_each_member's_sign": {"agree": 2, "disagree": 0}, "on_each_pair's_order": {"agree": 1, "disagree": 0}, "mean_difference": -0.065, "mean_absolute_difference_as_percent_of_the_mean_size": 9.4, "mean_absolute_difference_in_changes_between_members_as_percent_of_their_mean_size": 16.7}, "RPBE against r²SCAN": {"on_each_member's_sign": {"agree": 2, "disagree": 0}, "on_each_pair's_order": {"agree": 1, "disagree": 0}, "mean_difference": 0.19, "mean_absolute_difference_as_percent_of_the_mean_size": 27.5, "mean_absolute_difference_in_changes_between_members_as_percent_of_their_mean_size": 33.3}}}]}